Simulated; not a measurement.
{"series": "Thermal ALD from NiCl2 and SiH2I2", "what_changes": "the film or its face", "about": "These values are gathered from the members' own records, and the series may have further members that aren't given here. A pair of members is compared in the methods that have both. The methods disagree on it if two put it in opposite orders, each by more than any stated margin, and it's otherwise too close to tell if one is within that margin. Signs are counted likewise. A percentage is null where the mean size is within the margin. Agreement between methods doesn't show that they're right.", "quantities": [{"quantity": "the lowest temperature at which the film grows, limited or not, in K", "methods_and_checks": ["Our own mean-field simulations of thermal ALD on one face of the film, every 25 °C from 50 to 650 °C, with rate constants from plane-wave DFT: rev-vdW-DF2's structures and vibrations, and each functional's single points. Doses are 10 Pa of the precursor for 2 s and 100 Pa of each co-reactant for 10 s. optB88-vdW is close kin to rev-vdW-DF2, and RPBE has no dispersion, which can give a molecule a false barrier to landing. The model has only the film's own surface and buries free carbon only where a quantity says so, so it can miss the decomposition that ends a real window. It assumes that by-products never return, so that an uphill cycle can run, that a dose of Si or B limits itself, and that just one layer of a compound film can react in a cycle, and mixes freely. It also assumes that H and a co-reactant's own species don't crowd the precursor's, though in DFT's layers they do. Many windows rest on that, so a note gives rev-vdW-DF2's value with shared crowding where it differs. Each cycle has its own list of steps, whose choice can change a carbon-bearing precursor's growth hundreds of times, and decide whether there is any. A full layer can jam, since a step's products need their whole size in it, which can give a false lack of growth. Growth can be very sensitive to those sizes: making one residue 7% smaller cut one cycle's a hundredfold, and giving fragments that differ only in H their own sizes, in place of one, moved some onsets by over 200 K, in several functionals alike. Growth counts as the film's where it's near its composition, the precursor doesn't go on depositing with its residues, and no one foreign solid stays favoured, with over one atom a nm² of its foreign elements on the face, through all the doses (in unlimited growth, the precursor's) of the last cycle, or of most of the last ones where they swing. One usually is after some dose, so a real film may be impure. Growth doesn't count as self-limited where a longer dose of the precursor, or of a co-reactant with Al or Zn, was found to raise the deposit steeply, to several layers. All four functionals put every checked deposition from a halide, a carbonyl or RuO4 too far uphill, by about half of its enthalpy's mean size, so a lack of growth, or etching, may be false even where they agree. This model missed our pass mark against published processes (70% of each outcome right, and temperatures within 50 K, better than guessing their median and 75% in order). So did an earlier version, whose cases guided its changes. It ran at its own doses, on flat faces, and is fitted to no case, but wasn't built blind to any. Growth counted, self-limited or not, at any temperature that the paper tried, unless one foreign solid stayed favoured. The figures are rev-vdW-DF2's. Its new cases are too few for a pass. Of 6 processes that grew the metal, it grew it in 3, but all of those are just old cases with one more dose. In 6 that grew an oxide or a nitride, it grew no metal, but nothing else either. For 7 precursors, its temperatures of decomposition were a mean 219 K from the published ones (42% of the absolute temperature; +162 K with its sign), or 120 K (23%; +40 K) if their carbon can become graphite, against 85 K for guessing their median. Many of the published ones are only upper bounds, and one is disputed. On the old cases, which are no test of the changes, it grew the metal in 19 of the 24 that did (RPBE in 4, and rev-vdW-DF2 in 2 if every adsorbate crowds every other), and wrongly in 3 of the 11 that didn't. It was off by 78 K (16%; +58 K) in 18 lowest reported temperatures of growth, against 47 K for guessing, and by 267 K (50%; +255 K) in 8 of decomposition, or 126 K (24%; +37 K) with graphite, against 86 K. Temperatures outside 50 to 650 °C count as those ends, and without graphite 9 of the 15 precursors didn't decompose below 650 °C. Most of the processes that grew the metal burn the ligands of Ru, Rh or Ir, and none confirms the model's growth from a chloride, or of a silicide or an aluminide. The model also missed our pass mark on published processes for Co, Cu, Ni, Pt, W and four nitrides, with no silicide or aluminide among them. They were listed beforehand, but the model was then changed after runs on closely related cycles, and a few weren't calculated. In rev-vdW-DF2 it grew the metal in 13 of 15 that did (7 if every adsorbate crowds every other, and 4 in RPBE), though two of those were only a Cu precursor's own decomposition. The count stayed at 13 until more of nitrogen's steps were added, which made it 14, but that came after these results had been seen, so the gain is no test. It grew the metal in just 2 of 12 more that had been set aside as poorer tests. It grew a conducting nitride in 2 of 10 that did, and only from 450 °C. Of 28 that gave an oxide, another nitride or nothing, it wrongly grew the conductor in 11 (4 with that crowding), and nothing in 14. With O₂ or O₃ as the only co-reactant, all 12 processes of Co, Cu, Ni and W really gave oxides, but it gave the metal in 7. It was off by a mean 122 K (23% of the absolute temperature; +89 K with its sign) in 11 lowest reported temperatures of growth, most of all on the nitrides, against 79 K for guessing their median. In 11 temperatures of decomposition, many only bounds and none on Cu or Ni, it was off by 264 K (51%; +264 K), or 135 K (26%; +84 K) with graphite, against 66 K. Those figures count as 650 °C the 2 that didn't grow below that, and the 7 that didn't decompose (1 with graphite)."], "members": [{"member": "NiSi(010)", "note": "With shared crowding, none. At 275 °C rev-vdW-DF2 favours solid NiCl2 after NiCl2, by 0.15 eV an atom. The model keeps such atoms on top, for another dose to remove, so a real film may be less pure, or that solid. At 300 °C in rev-vdW-DF2; 250 to 275 and 325 °C in optB88-vdW; 300 and 575 to 650 °C in RPBE the deposit's ratio of Si to Ni is over an eighth off 1, so some or all of it is another silicide or the metal, though it counts as NiSi. For this halide the functionals may err downhill. rev-vdW-DF2's enthalpy of NiCl2(g) → Ni(s) + Cl2(g) at 25 °C is 0.29 eV, 63% under CCSD(T)'s 0.78 (which uses the metal's measured sublimation), and optB88-vdW's is near it. So their growth, above all by the precursor alone, may be false or begin too cold. Any metal from the precursor by itself grows at this compound face's rates, though it would soon cover the face, so such growth may be false. In rev-vdW-DF2 NiCl2's dose is over 10,000 times its vapour pressure at 50 to 275 °C, so it would probably just condense there. The model doesn't let it, so any growth there may be false. Growth counts as self-limited at 250 to 300 °C in rev-vdW-DF2; 225 to 325 °C in optB88-vdW, though it's unlimited at a lower temperature. Only thresholds tell the two apart, so it may still rise in step with the dose. At 250 °C in r²SCAN+rVV10; 250 to 275 °C in optB88-vdW the cycles don't settle, but swing, and their mean is given. Such swings need the model's uniform layer, and may not be real. In rev-vdW-DF2 at 250 to 400 °C a dose converts or removes nearly all of the main solid in the one layer within reach, so with a deeper reach it might go on. Near or below the simulated amounts of Ni*, DFT's layers rebuild the face or react, so their saturation is unsure, and a real face may go on reacting.", "rev-vdW-DF2": 523.0, "r²SCAN+rVV10": 523.0, "optB88-vdW": 523.0}, {"member": "NiSi(111)", "note": "With shared crowding, 823 K. At 425 and 525 °C in rev-vdW-DF2; 325 and 400 °C in r²SCAN+rVV10; 375 and 500 °C in optB88-vdW; 550 and 650 °C in RPBE the deposit's ratio of Si to Ni is over an eighth off 1, so some or all of it is another silicide or the metal, though it counts as NiSi. For this halide the functionals may err downhill. rev-vdW-DF2's enthalpy of NiCl2(g) → Ni(s) + Cl2(g) at 25 °C is 0.29 eV, 63% under CCSD(T)'s 0.78 (which uses the metal's measured sublimation), and optB88-vdW's is near it. So their growth, above all by the precursor alone, may be false or begin too cold. Any metal from the precursor by itself grows at this compound face's rates, though it would soon cover the face, so such growth may be false. In rev-vdW-DF2 NiCl2's dose is over 10,000 times its vapour pressure at 50 to 275 °C, so it would probably just condense there. The model doesn't let it, so any growth there may be false. Growth counts as self-limited at 350 to 525 °C in optB88-vdW, though it's unlimited at a lower temperature. Only thresholds tell the two apart, so it may still rise in step with the dose.", "rev-vdW-DF2": 698.0, "r²SCAN+rVV10": 598.0, "optB88-vdW": 648.0, "RPBE": 823.0}, {"member": "NiSi₂(111)", "note": "None up to 923 K in RPBE. With shared crowding, none. For this halide the functionals may err downhill. rev-vdW-DF2's enthalpy of NiCl2(g) → Ni(s) + Cl2(g) at 25 °C is 0.29 eV, 63% under CCSD(T)'s 0.78 (which uses the metal's measured sublimation), and optB88-vdW's is near it. So their growth, above all by the precursor alone, may be false or begin too cold. Any metal from the precursor by itself grows at this compound face's rates, though it would soon cover the face, so such growth may be false. In rev-vdW-DF2 NiCl2's dose is over 10,000 times its vapour pressure at 50 to 275 °C, so it would probably just condense there. The model doesn't let it, so any growth there may be false. Growth counts as self-limited at 450 °C in optB88-vdW, though it's unlimited at a lower temperature. Only thresholds tell the two apart, so it may still rise in step with the dose. At 575 °C in r²SCAN+rVV10; 550 °C in optB88-vdW the cycles don't settle, but swing, and their mean is given. Such swings need the model's uniform layer, and may not be real. Near or below the simulated amounts of Ni* and Cl*, DFT's layers rebuild the face or react, so their saturation is unsure, and a real face may go on reacting.", "rev-vdW-DF2": 898.0, "r²SCAN+rVV10": 848.0, "optB88-vdW": 823.0}, {"member": "δ-Ni₂Si(100)", "note": "None up to 923 K in rev-vdW-DF2, r²SCAN+rVV10, optB88-vdW and RPBE. For this halide the functionals may err downhill. rev-vdW-DF2's enthalpy of NiCl2(g) → Ni(s) + Cl2(g) at 25 °C is 0.29 eV, 63% under CCSD(T)'s 0.78 (which uses the metal's measured sublimation), and optB88-vdW's is near it. So their growth, above all by the precursor alone, may be false or begin too cold. Any metal from the precursor by itself grows at this compound face's rates, though it would soon cover the face, so such growth may be false. In rev-vdW-DF2 NiCl2's dose is over 10,000 times its vapour pressure at 50 to 275 °C, so it would probably just condense there. The model doesn't let it, so any growth there may be false. Growth counts as self-limited at 400 to 650 °C in RPBE, though it's unlimited at a lower temperature. Only thresholds tell the two apart, so it may still rise in step with the dose. In rev-vdW-DF2 at 50 to 400 °C a dose converts or removes nearly all of the main solid in the one layer within reach, so with a deeper reach it might go on. Near or below the simulated amounts of Cl* and Si*, DFT's layers rebuild the face or react, so their saturation is unsure, and a real face may go on reacting."}]}, {"quantity": "the lowest temperature at which the precursor by itself goes on depositing its metal, or a carbide, nitride, oxide or phosphide of it, in K", "methods_and_checks": ["Our own mean-field simulations of thermal ALD on one face of the film, every 25 °C from 50 to 650 °C, with rate constants from plane-wave DFT: rev-vdW-DF2's structures and vibrations, and each functional's single points. Doses are 10 Pa of the precursor for 2 s and 100 Pa of each co-reactant for 10 s. optB88-vdW is close kin to rev-vdW-DF2, and RPBE has no dispersion, which can give a molecule a false barrier to landing. The model has only the film's own surface and buries free carbon only where a quantity says so, so it can miss the decomposition that ends a real window. It assumes that by-products never return, so that an uphill cycle can run, that a dose of Si or B limits itself, and that just one layer of a compound film can react in a cycle, and mixes freely. It also assumes that H and a co-reactant's own species don't crowd the precursor's, though in DFT's layers they do. Many windows rest on that, so a note gives rev-vdW-DF2's value with shared crowding where it differs. Each cycle has its own list of steps, whose choice can change a carbon-bearing precursor's growth hundreds of times, and decide whether there is any. A full layer can jam, since a step's products need their whole size in it, which can give a false lack of growth. Growth can be very sensitive to those sizes: making one residue 7% smaller cut one cycle's a hundredfold, and giving fragments that differ only in H their own sizes, in place of one, moved some onsets by over 200 K, in several functionals alike. Growth counts as the film's where it's near its composition, the precursor doesn't go on depositing with its residues, and no one foreign solid stays favoured, with over one atom a nm² of its foreign elements on the face, through all the doses (in unlimited growth, the precursor's) of the last cycle, or of most of the last ones where they swing. One usually is after some dose, so a real film may be impure. Growth doesn't count as self-limited where a longer dose of the precursor, or of a co-reactant with Al or Zn, was found to raise the deposit steeply, to several layers. All four functionals put every checked deposition from a halide, a carbonyl or RuO4 too far uphill, by about half of its enthalpy's mean size, so a lack of growth, or etching, may be false even where they agree. This model missed our pass mark against published processes (70% of each outcome right, and temperatures within 50 K, better than guessing their median and 75% in order). So did an earlier version, whose cases guided its changes. It ran at its own doses, on flat faces, and is fitted to no case, but wasn't built blind to any. Growth counted, self-limited or not, at any temperature that the paper tried, unless one foreign solid stayed favoured. The figures are rev-vdW-DF2's. Its new cases are too few for a pass. Of 6 processes that grew the metal, it grew it in 3, but all of those are just old cases with one more dose. In 6 that grew an oxide or a nitride, it grew no metal, but nothing else either. For 7 precursors, its temperatures of decomposition were a mean 219 K from the published ones (42% of the absolute temperature; +162 K with its sign), or 120 K (23%; +40 K) if their carbon can become graphite, against 85 K for guessing their median. Many of the published ones are only upper bounds, and one is disputed. On the old cases, which are no test of the changes, it grew the metal in 19 of the 24 that did (RPBE in 4, and rev-vdW-DF2 in 2 if every adsorbate crowds every other), and wrongly in 3 of the 11 that didn't. It was off by 78 K (16%; +58 K) in 18 lowest reported temperatures of growth, against 47 K for guessing, and by 267 K (50%; +255 K) in 8 of decomposition, or 126 K (24%; +37 K) with graphite, against 86 K. Temperatures outside 50 to 650 °C count as those ends, and without graphite 9 of the 15 precursors didn't decompose below 650 °C. Most of the processes that grew the metal burn the ligands of Ru, Rh or Ir, and none confirms the model's growth from a chloride, or of a silicide or an aluminide. The model also missed our pass mark on published processes for Co, Cu, Ni, Pt, W and four nitrides, with no silicide or aluminide among them. They were listed beforehand, but the model was then changed after runs on closely related cycles, and a few weren't calculated. In rev-vdW-DF2 it grew the metal in 13 of 15 that did (7 if every adsorbate crowds every other, and 4 in RPBE), though two of those were only a Cu precursor's own decomposition. The count stayed at 13 until more of nitrogen's steps were added, which made it 14, but that came after these results had been seen, so the gain is no test. It grew the metal in just 2 of 12 more that had been set aside as poorer tests. It grew a conducting nitride in 2 of 10 that did, and only from 450 °C. Of 28 that gave an oxide, another nitride or nothing, it wrongly grew the conductor in 11 (4 with that crowding), and nothing in 14. With O₂ or O₃ as the only co-reactant, all 12 processes of Co, Cu, Ni and W really gave oxides, but it gave the metal in 7. It was off by a mean 122 K (23% of the absolute temperature; +89 K with its sign) in 11 lowest reported temperatures of growth, most of all on the nitrides, against 79 K for guessing their median. In 11 temperatures of decomposition, many only bounds and none on Cu or Ni, it was off by 264 K (51%; +264 K), or 135 K (26%; +84 K) with graphite, against 66 K. Those figures count as 650 °C the 2 that didn't grow below that, and the 7 that didn't decompose (1 with graphite)."], "members": [{"member": "NiSi(010)", "note": "For this halide the functionals may err downhill. rev-vdW-DF2's enthalpy of NiCl2(g) → Ni(s) + Cl2(g) at 25 °C is 0.29 eV, 63% under CCSD(T)'s 0.78 (which uses the metal's measured sublimation), and optB88-vdW's is near it. So their growth, above all by the precursor alone, may be false or begin too cold. Any metal from the precursor by itself grows at this compound face's rates, though it would soon cover the face, so such growth may be false. In rev-vdW-DF2 NiCl2's dose is over 10,000 times its vapour pressure at 50 to 275 °C, so it would probably just condense there. The model doesn't let it, so any growth there may be false. Near or below the simulated amounts of Ni*, DFT's layers rebuild the face or react, so their saturation is unsure, and a real face may go on reacting.", "rev-vdW-DF2": 448.0, "r²SCAN+rVV10": 923.0, "optB88-vdW": 498.0, "RPBE": 898.0}, {"member": "NiSi(111)", "note": "For this halide the functionals may err downhill. rev-vdW-DF2's enthalpy of NiCl2(g) → Ni(s) + Cl2(g) at 25 °C is 0.29 eV, 63% under CCSD(T)'s 0.78 (which uses the metal's measured sublimation), and optB88-vdW's is near it. So their growth, above all by the precursor alone, may be false or begin too cold. Any metal from the precursor by itself grows at this compound face's rates, though it would soon cover the face, so such growth may be false. In rev-vdW-DF2 NiCl2's dose is over 10,000 times its vapour pressure at 50 to 275 °C, so it would probably just condense there. The model doesn't let it, so any growth there may be false.", "rev-vdW-DF2": 473.0, "r²SCAN+rVV10": 923.0, "optB88-vdW": 498.0, "RPBE": 923.0}, {"member": "NiSi₂(111)", "note": "For this halide the functionals may err downhill. rev-vdW-DF2's enthalpy of NiCl2(g) → Ni(s) + Cl2(g) at 25 °C is 0.29 eV, 63% under CCSD(T)'s 0.78 (which uses the metal's measured sublimation), and optB88-vdW's is near it. So their growth, above all by the precursor alone, may be false or begin too cold. Any metal from the precursor by itself grows at this compound face's rates, though it would soon cover the face, so such growth may be false. In rev-vdW-DF2 NiCl2's dose is over 10,000 times its vapour pressure at 50 to 275 °C, so it would probably just condense there. The model doesn't let it, so any growth there may be false. Near or below the simulated amounts of Ni* and Cl*, DFT's layers rebuild the face or react, so their saturation is unsure, and a real face may go on reacting.", "r²SCAN+rVV10": 923.0, "RPBE": 898.0}, {"member": "δ-Ni₂Si(100)", "note": "For this halide the functionals may err downhill. rev-vdW-DF2's enthalpy of NiCl2(g) → Ni(s) + Cl2(g) at 25 °C is 0.29 eV, 63% under CCSD(T)'s 0.78 (which uses the metal's measured sublimation), and optB88-vdW's is near it. So their growth, above all by the precursor alone, may be false or begin too cold. Any metal from the precursor by itself grows at this compound face's rates, though it would soon cover the face, so such growth may be false. In rev-vdW-DF2 NiCl2's dose is over 10,000 times its vapour pressure at 50 to 275 °C, so it would probably just condense there. The model doesn't let it, so any growth there may be false. Near or below the simulated amounts of Cl*, DFT's layers rebuild the face or react, so their saturation is unsure, and a real face may go on reacting.", "rev-vdW-DF2": 448.0, "r²SCAN+rVV10": 923.0, "optB88-vdW": 498.0, "RPBE": 898.0}]}, {"quantity": "the width of the film's window of self-limited growth up to 400 °C, in K (25 for each temperature in it)", "methods_and_checks": ["Our own mean-field simulations of thermal ALD on one face of the film, every 25 °C from 50 to 650 °C, with rate constants from plane-wave DFT: rev-vdW-DF2's structures and vibrations, and each functional's single points. Doses are 10 Pa of the precursor for 2 s and 100 Pa of each co-reactant for 10 s. optB88-vdW is close kin to rev-vdW-DF2, and RPBE has no dispersion, which can give a molecule a false barrier to landing. The model has only the film's own surface and buries free carbon only where a quantity says so, so it can miss the decomposition that ends a real window. It assumes that by-products never return, so that an uphill cycle can run, that a dose of Si or B limits itself, and that just one layer of a compound film can react in a cycle, and mixes freely. It also assumes that H and a co-reactant's own species don't crowd the precursor's, though in DFT's layers they do. Many windows rest on that, so a note gives rev-vdW-DF2's value with shared crowding where it differs. Each cycle has its own list of steps, whose choice can change a carbon-bearing precursor's growth hundreds of times, and decide whether there is any. A full layer can jam, since a step's products need their whole size in it, which can give a false lack of growth. Growth can be very sensitive to those sizes: making one residue 7% smaller cut one cycle's a hundredfold, and giving fragments that differ only in H their own sizes, in place of one, moved some onsets by over 200 K, in several functionals alike. Growth counts as the film's where it's near its composition, the precursor doesn't go on depositing with its residues, and no one foreign solid stays favoured, with over one atom a nm² of its foreign elements on the face, through all the doses (in unlimited growth, the precursor's) of the last cycle, or of most of the last ones where they swing. One usually is after some dose, so a real film may be impure. Growth doesn't count as self-limited where a longer dose of the precursor, or of a co-reactant with Al or Zn, was found to raise the deposit steeply, to several layers. All four functionals put every checked deposition from a halide, a carbonyl or RuO4 too far uphill, by about half of its enthalpy's mean size, so a lack of growth, or etching, may be false even where they agree. This model missed our pass mark against published processes (70% of each outcome right, and temperatures within 50 K, better than guessing their median and 75% in order). So did an earlier version, whose cases guided its changes. It ran at its own doses, on flat faces, and is fitted to no case, but wasn't built blind to any. Growth counted, self-limited or not, at any temperature that the paper tried, unless one foreign solid stayed favoured. The figures are rev-vdW-DF2's. Its new cases are too few for a pass. Of 6 processes that grew the metal, it grew it in 3, but all of those are just old cases with one more dose. In 6 that grew an oxide or a nitride, it grew no metal, but nothing else either. For 7 precursors, its temperatures of decomposition were a mean 219 K from the published ones (42% of the absolute temperature; +162 K with its sign), or 120 K (23%; +40 K) if their carbon can become graphite, against 85 K for guessing their median. Many of the published ones are only upper bounds, and one is disputed. On the old cases, which are no test of the changes, it grew the metal in 19 of the 24 that did (RPBE in 4, and rev-vdW-DF2 in 2 if every adsorbate crowds every other), and wrongly in 3 of the 11 that didn't. It was off by 78 K (16%; +58 K) in 18 lowest reported temperatures of growth, against 47 K for guessing, and by 267 K (50%; +255 K) in 8 of decomposition, or 126 K (24%; +37 K) with graphite, against 86 K. Temperatures outside 50 to 650 °C count as those ends, and without graphite 9 of the 15 precursors didn't decompose below 650 °C. Most of the processes that grew the metal burn the ligands of Ru, Rh or Ir, and none confirms the model's growth from a chloride, or of a silicide or an aluminide. The model also missed our pass mark on published processes for Co, Cu, Ni, Pt, W and four nitrides, with no silicide or aluminide among them. They were listed beforehand, but the model was then changed after runs on closely related cycles, and a few weren't calculated. In rev-vdW-DF2 it grew the metal in 13 of 15 that did (7 if every adsorbate crowds every other, and 4 in RPBE), though two of those were only a Cu precursor's own decomposition. The count stayed at 13 until more of nitrogen's steps were added, which made it 14, but that came after these results had been seen, so the gain is no test. It grew the metal in just 2 of 12 more that had been set aside as poorer tests. It grew a conducting nitride in 2 of 10 that did, and only from 450 °C. Of 28 that gave an oxide, another nitride or nothing, it wrongly grew the conductor in 11 (4 with that crowding), and nothing in 14. With O₂ or O₃ as the only co-reactant, all 12 processes of Co, Cu, Ni and W really gave oxides, but it gave the metal in 7. It was off by a mean 122 K (23% of the absolute temperature; +89 K with its sign) in 11 lowest reported temperatures of growth, most of all on the nitrides, against 79 K for guessing their median. In 11 temperatures of decomposition, many only bounds and none on Cu or Ni, it was off by 264 K (51%; +264 K), or 135 K (26%; +84 K) with graphite, against 66 K. Those figures count as 650 °C the 2 that didn't grow below that, and the 7 that didn't decompose (1 with graphite)."], "members": [{"member": "NiSi(010)", "note": "With shared crowding, 0 K. At 275 °C rev-vdW-DF2 favours solid NiCl2 after NiCl2, by 0.15 eV an atom. The model keeps such atoms on top, for another dose to remove, so a real film may be less pure, or that solid. At 300 °C in rev-vdW-DF2; 250 to 275 and 325 °C in optB88-vdW; 300 and 575 to 650 °C in RPBE the deposit's ratio of Si to Ni is over an eighth off 1, so some or all of it is another silicide or the metal, though it counts as NiSi. For this halide the functionals may err downhill. rev-vdW-DF2's enthalpy of NiCl2(g) → Ni(s) + Cl2(g) at 25 °C is 0.29 eV, 63% under CCSD(T)'s 0.78 (which uses the metal's measured sublimation), and optB88-vdW's is near it. So their growth, above all by the precursor alone, may be false or begin too cold. Any metal from the precursor by itself grows at this compound face's rates, though it would soon cover the face, so such growth may be false. In rev-vdW-DF2 NiCl2's dose is over 10,000 times its vapour pressure at 50 to 275 °C, so it would probably just condense there. The model doesn't let it, so any growth there may be false. Growth counts as self-limited at 250 to 300 °C in rev-vdW-DF2; 225 to 325 °C in optB88-vdW, though it's unlimited at a lower temperature. Only thresholds tell the two apart, so it may still rise in step with the dose. At 250 °C in r²SCAN+rVV10; 250 to 275 °C in optB88-vdW the cycles don't settle, but swing, and their mean is given. Such swings need the model's uniform layer, and may not be real. In rev-vdW-DF2 at 250 to 400 °C a dose converts or removes nearly all of the main solid in the one layer within reach, so with a deeper reach it might go on. Near or below the simulated amounts of Ni*, DFT's layers rebuild the face or react, so their saturation is unsure, and a real face may go on reacting.", "r²SCAN+rVV10": 25.0, "optB88-vdW": 100.0, "RPBE": 125.0}, {"member": "NiSi(111)", "note": "At 425 and 525 °C in rev-vdW-DF2; 325 and 400 °C in r²SCAN+rVV10; 375 and 500 °C in optB88-vdW; 550 and 650 °C in RPBE the deposit's ratio of Si to Ni is over an eighth off 1, so some or all of it is another silicide or the metal, though it counts as NiSi. For this halide the functionals may err downhill. rev-vdW-DF2's enthalpy of NiCl2(g) → Ni(s) + Cl2(g) at 25 °C is 0.29 eV, 63% under CCSD(T)'s 0.78 (which uses the metal's measured sublimation), and optB88-vdW's is near it. So their growth, above all by the precursor alone, may be false or begin too cold. Any metal from the precursor by itself grows at this compound face's rates, though it would soon cover the face, so such growth may be false. In rev-vdW-DF2 NiCl2's dose is over 10,000 times its vapour pressure at 50 to 275 °C, so it would probably just condense there. The model doesn't let it, so any growth there may be false. Growth counts as self-limited at 350 to 525 °C in optB88-vdW, though it's unlimited at a lower temperature. Only thresholds tell the two apart, so it may still rise in step with the dose.", "rev-vdW-DF2": 0.0, "r²SCAN+rVV10": 100.0, "RPBE": 0.0}, {"member": "NiSi₂(111)", "note": "For this halide the functionals may err downhill. rev-vdW-DF2's enthalpy of NiCl2(g) → Ni(s) + Cl2(g) at 25 °C is 0.29 eV, 63% under CCSD(T)'s 0.78 (which uses the metal's measured sublimation), and optB88-vdW's is near it. So their growth, above all by the precursor alone, may be false or begin too cold. Any metal from the precursor by itself grows at this compound face's rates, though it would soon cover the face, so such growth may be false. In rev-vdW-DF2 NiCl2's dose is over 10,000 times its vapour pressure at 50 to 275 °C, so it would probably just condense there. The model doesn't let it, so any growth there may be false. Growth counts as self-limited at 450 °C in optB88-vdW, though it's unlimited at a lower temperature. Only thresholds tell the two apart, so it may still rise in step with the dose. At 575 °C in r²SCAN+rVV10; 550 °C in optB88-vdW the cycles don't settle, but swing, and their mean is given. Such swings need the model's uniform layer, and may not be real. Near or below the simulated amounts of Ni* and Cl*, DFT's layers rebuild the face or react, so their saturation is unsure, and a real face may go on reacting.", "rev-vdW-DF2": 0.0, "r²SCAN+rVV10": 0.0, "optB88-vdW": 0.0, "RPBE": 0.0}, {"member": "δ-Ni₂Si(100)", "note": "For this halide the functionals may err downhill. rev-vdW-DF2's enthalpy of NiCl2(g) → Ni(s) + Cl2(g) at 25 °C is 0.29 eV, 63% under CCSD(T)'s 0.78 (which uses the metal's measured sublimation), and optB88-vdW's is near it. So their growth, above all by the precursor alone, may be false or begin too cold. Any metal from the precursor by itself grows at this compound face's rates, though it would soon cover the face, so such growth may be false. In rev-vdW-DF2 NiCl2's dose is over 10,000 times its vapour pressure at 50 to 275 °C, so it would probably just condense there. The model doesn't let it, so any growth there may be false. Growth counts as self-limited at 400 to 650 °C in RPBE, though it's unlimited at a lower temperature. Only thresholds tell the two apart, so it may still rise in step with the dose. In rev-vdW-DF2 at 50 to 400 °C a dose converts or removes nearly all of the main solid in the one layer within reach, so with a deeper reach it might go on. Near or below the simulated amounts of Cl* and Si*, DFT's layers rebuild the face or react, so their saturation is unsure, and a real face may go on reacting.", "rev-vdW-DF2": 0.0, "r²SCAN+rVV10": 0.0, "optB88-vdW": 0.0, "RPBE": 0.0}]}]}